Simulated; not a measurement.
{"formula": "SrNb3S6", "space_group": "P6_3/mcm", "property": "orbital make-up of the electronic states", "method": {"name": "r²SCAN, with Löwdin's projections of the states", "program": "our DFT code", "known_error": "In our tests on 61 crystals, our DFT code and VASP agreed within 0.05 eV on a centre and 1 point on a share nine times in ten, but another choice of orbitals often changes a share by 10 to 60% of itself, and typically moves a centre by 0.1 eV, or by 0.3 for an early metal's d and 0.7 for a metal's p."}, "notes": ["Our DFT code projects the states on free atoms' orbitals, made orthogonal by Löwdin's method, and our own script averages over energy, so counts and shares are approximate.", "A shell's centre is the mean energy of the middle 80% of its filled states, over all its element's atoms, and its marks are the means around their 10% and 90% points. Its count includes its share of the bonds, so a formally empty shell has one too.", "Energies are from the Fermi level, and states are counted down to −17 eV. A shell may have gaps between its marks, so its centre is a mean and needn't be a level. Weight in a distant band can pull a mark far out, and the centre too.", "Densities of states are of both spins, and are converged to about 5%, except beside narrow peaks and in dips. Those at the Fermi level are averaged over about 0.1 eV, so beside a steep edge they take in its tail.", "The rest of the states lies in shells that aren't named, such as most elements' outer s, or in no orbital, as between the atoms. Most metals' empty p shells aren't projected on, so their neighbours' counts and shares take in part of that weight.", "The empty d shell of Sr is projected on for the shares, and not for the counts.", "The d shell of Sr is wide enough to take in part of the neighbours' states, so its weight at the Fermi level can be too high."], "structure": {"cell": {"a": 5.846, "c": 15.067}, "sites": [["Sr", "2b", 0, 0, 0], ["Nb", "2a", 0, 0, 0.25], ["Nb", "4c", "1/3", "2/3", 0.25], ["S", "12k", 0.336, 0, 0.1473]], "relaxed_in": "r²SCAN", "starting_structure": "a guess, made by putting other elements into another crystal's structure, and relaxing or resizing it with learned potentials"}, "values": {"filled_shells": {"Nb 4d": {"electrons_per_atom": 4.1, "centre_eV": null, "lower_mark_eV": null, "upper_mark_eV": -0.3}, "S 3p": {"electrons_per_atom": 4.6, "centre_eV": -3.56, "lower_mark_eV": -5.4, "upper_mark_eV": -2.0}}, "states_at_the_fermi_level_per_eV_per_atom": 0.39, "mean_states_per_eV_per_atom_in_ranges_from_the_fermi_level": {"−1.5 to 0 eV": 0.33, "−0.3 to 0 eV": 0.47, "0 to 0.3 eV": 0.28, "0 to 1.5 eV": 0.067}, "shares_at_the_fermi_level_percent": {"Nb 4d": 77, "S 3p": 15, "Sr 4d": 3, "the rest": 5}, "states_at_the_fermi_level_per_eV_per_atom_of_its_element": {"Sr 4d": 0.11, "Nb 4d": 0.99, "S 3p": 0.096}}, "ground_state": {"method": "r²SCAN", "program": "our DFT code", "energy_above_hull_meV_per_atom": 0, "magnetic_order": "none"}, "notes_on_the_results": {"notes": ["Part of Nb 4d lies far down, among the s bands, which pull its lower mark down to −8.9 eV, and can pull its centre too, which comes out at −2.95 eV, so neither is given as a value.", "Within 1.5 eV of the Fermi level the density of states, per eV and atom and averaged over about 0.1 eV, is highest (1.14) at −0.50 eV. It stays above half of that from −0.62 to −0.23 eV. Within 1.5 eV of the Fermi level it is lowest (0.000) at +1.20 eV."]}, "run_times": {"this_property": ["Our DFT code, r²SCAN single point with density of states, 2 runs (20 atoms, 147 k-points, 845-point k-mesh for the density of states): 25 to 27 s each on 16 vCPUs.", "Of these, the runs added for the analysis of the shells (methods run: r²SCAN) used 7.2 vCPU-minutes.", "Of these, the runs added for the analysis of the Fermi level (methods run: r²SCAN) used 6.7 vCPU-minutes.", "A calculation may also rest on runs that weren't added for it."]}}